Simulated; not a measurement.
{"material": "P4/nmm NaMgAs(001) on Pnma SrZnO₂(100)", "family": "junctions of semiconductors and insulators", "design": {"substrate": "SrZnO2", "film": "NaMgAs", "fit": 1}, "method": "One abrupt interface between two stoichiometric slabs in vacuum, at 0 K, with the film strained to the substrate. Indices are on the axes of each space group's standard setting. Each crystal was relaxed beforehand in r²SCAN+rVV10 in VASP. The learned potential PET-MAD ranked its faces and endings, and with D3 chose the arrangement, and but for magnetic metals and some other magnets set the film's thinning and inner displacements and each slab's far face, which DFT holds as they are. r²SCAN+rVV10 in our DFT code (PAW, 480 eV, dipole correction) relaxed up to 6 Å on each side of the interface, and the same atoms of each slab alone, for up to three pairs of endings. The values are those of the pair with the highest work of separation less the cost of its two cuts, which is the potential's less what the bare slabs gain in DFT. Band edges are those of the unstrained bulk crystals in HSE06, plus any spin–orbit shift from r²SCAN in VASP, lined up by the atoms' potentials in each slab's middle, and followed to the interface along any field there.", "check_against_measurements": {"summary": "The valence offsets were compared with published measurements on 103 pairs, whatever face was measured, and the conduction offsets on 40, many of them derived from measured gaps. They were 0.91 and 0.93 eV off (root mean square). Half of the valence offsets were within 0.38 eV, but 19 missed by over 1 eV, and the worst by 3.9 eV. Sorted afterwards, those with a face that is said to be made neutral by a partly filled plane, or with a warning of a field, did no better than predicting no change, and those with a gap of over 6 eV were about 1.2 eV off. The work and the dipole are unchecked. About a fifth of the library was added after this comparison: most of its magnets, ordered alloys and semimetals, every crystal of over 24 atoms, and those with Pr, Nd or a noble gas.", "properties": {"valence offset": {"bar": "missed, with a mean error in a change of 0.92 eV, against a bar of 0.35 and 1.76 for predicting no change", "least_change_taken_as_resolved": "0.95 eV"}, "conduction offset": {"bar": "missed, with a mean error in a change of 0.70 eV, against a bar of 0.35 and 1.42 for predicting no change", "least_change_taken_as_resolved": "0.95 eV"}}}, "warnings": ["Nothing tests how far the two crystals would react in time, or whether this interface could be grown. Other faces, endings or oxygen contents can give very different values."], "caution": "Some of these results are doubtful; see the notes after them.", "substrate": {"formula": "SrZnO2", "space_group": "Pnma", "lattice_lengths_A": [5.791, 3.333, 11.318], "face": "(100)", "cells_in_the_ending": 1, "outer_planes_before_relaxing": "Zn, SrO at 0.5 Å, O at 1.4 Å, O at 2.0 Å (the cut goes through a plane of SrZnO₂, and leaves it partly filled, with SrO)", "on_the_relaxed_bare_face": "each element's outermost atom lies at a depth of 0.0 Å for O, 0.1 Å for Zn and 0.7 Å for Sr", "hse06_gap_eV": 3.86, "r2scan_rvv10_gap_without_spin_orbit_coupling_eV": 2.74, "spin_orbit_coupling_included": true, "bare_ionisation_energy_eV": 5.0, "bare_electron_affinity_eV": 1.15}, "film": {"formula": "NaMgAs", "space_group": "P4/nmm", "lattice_lengths_A": [4.365, 4.365, 7.084], "face": "(001)", "cells_in_the_ending": 1, "outer_planes_before_relaxing": "Na, As at 1.0 Å, Mg₂ at 2.6 Å", "on_the_relaxed_bare_face": "each element's outermost atom lies at a depth of 0.0 Å for Na, 0.9 Å for As and 2.5 Å for Mg", "note": "The lattice lengths are the unstrained crystal's, and the bare levels the strained film's.", "hse06_gap_eV": 1.76, "r2scan_rvv10_gap_without_spin_orbit_coupling_eV": 1.73, "spin_orbit_coupling_included": true, "bare_ionisation_energy_eV": 3.14, "bare_electron_affinity_eV": 1.38}, "fit": "6 cells of NaMgAs(001) on 3 of SrZnO₂(100), with [1-20] along [010], in 113.2 Å² and 276 atoms; the film is strained by +3.6% and −4.5% in the plane and +0.5% along its normal", "values": {"valence_offset_eV": 1.76, "conduction_offset_eV": -0.34, "work_of_separation_J_per_m2": 0.91, "shortest_distance_across_A": 2.18, "interface_dipole_eV": -0.1, "alignment": "straddling (type I), with the lower conduction edge in NaMgAs and the higher valence edge in NaMgAs"}, "standard_errors": {}, "definitions": {"valence_offset_eV": "The film's valence edge less the substrate's.", "conduction_offset_eV": "The film's conduction edge less the substrate's.", "work_of_separation_J_per_m2": "The energy to part the interface into two relaxed slabs, with the film still strained.", "shortest_distance_across_A": "The shortest distance between an atom of the substrate and one of the film.", "interface_dipole_eV": "How far joining raises the film's levels against the substrate's, from where a common vacuum level puts them."}, "search": ["the learned potential PET-MAD, with D3's dispersion, relaxed 32 placings of 2 pairs of endings, and has a work of separation of 1.03 J/m² for this one", "SrZnO₂ ends, before relaxing and in one cell of its face, in Zn, SrO at 0.5 Å, O at 1.4 Å, O at 2.0 Å (the cut goes through a plane of SrZnO₂, and leaves it partly filled, with SrO)", "NaMgAs ends, before relaxing and in one cell of its face, in Na, As at 1.0 Å, Mg₂ at 2.6 Å"], "other_endings": ["in the same DFT with SrZnO₂ ending in SrO, Zn at 0.6 Å, O at 1.5 Å, O at 2.1 Å (the cut goes through a plane of SrZnO₂, and leaves it partly filled, with SrO), which ranks 0.09 J/m² behind: valence offset +1.95 eV, conduction offset −0.15 eV, dipole +0.28 eV and work of separation 0.93 J/m², with a bare ionisation energy of 4.81 eV for SrZnO₂ and Na–O nearest across (its joined cell's furthest atom, of Na, moved 5.61 Å; less sure, for a rearranged joined cell and the start of a reaction or of mixing)"], "bonding": "shortest distance across 2.18 Å (Na–O, the film's atom first); contacts within 1.17 times their covalent radii and 0.7 Å of both atoms' shortest: Na–O 8.8 per nm² at 2.18–2.56 Å, As–Zn 2.7 per nm² at 2.39–2.59 Å, Na–Zn 5.3 per nm² at 2.76–3.03 Å, As–Sr 3.5 per nm² at 3.10–3.65 Å, Na–Sr 0.9 per nm² at 3.26 Å", "structure": {"cell_A": [[-9.999, 0.0, 0.0], [-3.333, -11.318, 0.0], [0.0, 0.0, 53.76]], "symbols": "Zn O Sr O O Sr Zn O O Zn Sr O O Sr Zn O O Zn Sr O O Sr Zn O O Zn Sr O O Sr Zn O O Zn Sr O O Sr Zn O O Zn Sr O O Sr Zn O O Zn Sr O O Sr O Zn Zn O Sr O O Sr Zn O O Zn Sr O O Sr Zn O O Zn Sr O O Sr Zn O O Zn Sr O O Sr Zn O O Zn Sr O O Sr Zn O O Zn Sr O O Sr Zn O O Zn Sr O O Sr O Zn Zn O Sr O O Sr Zn O O Zn Sr O O Sr Zn O O Zn Sr O O Sr Zn O O Zn Sr O O Sr Zn O O Zn Sr O O Sr Zn O O Zn Sr O O Sr Zn O O Zn Sr O O Sr O Zn Na As Mg Mg As Na Na As Mg Mg As Na Na As Mg Mg As Na Na As Mg Mg As Na Na As Mg Mg As Na Na As Mg Mg As Na Na As Mg Mg As Na Na As Mg Mg As Na Na As Mg Mg As Na Na As Mg Mg As Na Na As Mg Mg As Na Na As Mg Mg As Na Na As Mg Mg As Na Na As Mg Mg As Na Na As Mg Mg As Na Na As Mg Mg As Na Na As Mg Mg As Na Na As Mg Mg As Na", "substrate_atoms": 168, "positions_from_the_learned_potential_A": [[-7.5, -4.35, 6.61], [-9.16, -5.39, 6.52], [-7.5, -7.26, 7.18], [-7.5, -3.03, 7.89], [-9.16, -8.53, 8.29], [-9.17, -4.17, 9.31], [-7.5, -1.53, 9.08], [-7.5, -6.16, 9.45], [-9.16, -0.52, 9.51], [-9.16, -7.19, 9.79], [-7.5, -9.89, 9.76], [-7.5, -2.89, 10.7], [-9.17, -8.43, 11.24], [-9.17, -1.48, 12.02], [-7.5, -4.19, 12.14], [-7.5, -10.86, 12.34], [-9.17, -5.2, 12.46], [-9.17, -9.84, 12.66], [-7.5, -7.15, 12.73], [-7.5, -2.74, 13.56], [-9.17, -8.57, 14.14], [-9.17, -4.17, 14.96], [-7.5, -1.47, 15.03], [-7.5, -6.12, 15.24], [-9.17, -0.46, 15.35], [-9.17, -7.13, 15.56], [-7.5, -9.83, 15.63], [-7.5, -2.92, 16.45], [-9.17, -8.4, 17.03], [-9.17, -1.49, 17.85], [-7.5, -4.19, 17.93], [-7.5, -10.86, 18.13], [-9.17, -5.2, 18.25], [-9.17, -9.84, 18.45], [-7.5, -7.15, 18.53], [-7.5, -2.74, 19.35], [-9.17, -8.57, 19.93], [-9.17, -4.17, 20.75], [-7.5, -1.47, 20.82], [-7.5, -6.12, 21.03], [-9.17, -0.46, 21.14], [-9.17, -7.13, 21.31], [-7.5, -9.85, 21.4], [-7.51, -2.83, 22.25], [-9.18, -8.44, 22.82], [-9.2, -1.5, 23.62], [-7.43, -4.1, 23.74], [-7.53, -10.85, 24.0], [-9.17, -5.11, 23.74], [-9.16, -9.79, 24.33], [-7.47, -7.0, 24.0], [-7.45, -2.65, 25.2], [-9.23, -8.59, 25.9], [-9.17, -3.99, 26.23], [-7.46, -5.71, 26.09], [-8.75, -6.91, 26.9], [-4.16, -4.35, 6.61], [-5.83, -5.39, 6.52], [-4.16, -7.26, 7.18], [-4.17, -3.03, 7.89], [-5.83, -8.53, 8.29], [-5.83, -4.17, 9.31], [-4.16, -1.53, 9.08], [-4.17, -6.16, 9.45], [-5.83, -0.52, 9.51], [-5.83, -7.19, 9.79], [-4.17, -9.89, 9.76], [-4.17, -2.89, 10.7], [-5.83, -8.43, 11.24], [-5.83, -1.48, 12.02], [-4.17, -4.19, 12.14], [-4.17, -10.86, 12.34], [-5.83, -5.2, 12.46], [-5.83, -9.84, 12.66], [-4.17, -7.15, 12.73], [-4.17, -2.74, 13.56], [-5.83, -8.57, 14.14], [-5.83, -4.17, 14.96], [-4.17, -1.47, 15.03], [-4.17, -6.12, 15.24], [-5.83, -0.46, 15.35], [-5.83, -7.13, 15.56], [-4.17, -9.83, 15.63], [-4.17, -2.92, 16.45], [-5.83, -8.4, 17.03], [-5.83, -1.49, 17.85], [-4.17, -4.19, 17.93], [-4.17, -10.86, 18.13], [-5.83, -5.2, 18.25], [-5.83, -9.84, 18.45], [-4.17, -7.15, 18.53], [-4.17, -2.74, 19.35], [-5.83, -8.57, 19.93], [-5.83, -4.17, 20.75], [-4.17, -1.47, 20.82], [-4.17, -6.12, 21.03], [-5.83, -0.46, 21.14], [-5.82, -7.11, 21.33], [-4.17, -9.84, 21.42], [-4.14, -2.86, 22.24], [-5.83, -8.45, 22.77], [-5.79, -1.51, 23.64], [-4.22, -4.19, 23.68], [-4.17, -10.79, 24.12], [-5.84, -5.21, 23.51], [-5.92, -9.78, 24.26], [-4.18, -7.16, 24.25], [-4.14, -2.9, 25.21], [-5.95, -8.53, 25.75], [-5.78, -3.86, 26.67], [-4.47, -5.94, 26.37], [-6.06, -6.9, 26.82], [-10.83, -4.35, 6.61], [-2.5, -5.39, 6.52], [-10.83, -7.26, 7.18], [-10.84, -3.03, 7.89], [-12.5, -8.53, 8.29], [-2.5, -4.17, 9.31], [-0.83, -1.53, 9.08], [-10.83, -6.16, 9.45], [-2.5, -0.52, 9.51], [-2.5, -7.19, 9.79], [-10.83, -9.89, 9.76], [-10.83, -2.89, 10.7], [-2.5, -8.43, 11.24], [-2.5, -1.48, 12.02], [-10.83, -4.19, 12.14], [-10.83, -10.86, 12.34], [-2.5, -5.2, 12.46], [-12.5, -9.84, 12.66], [-10.83, -7.15, 12.73], [-0.83, -2.74, 13.56], [-12.5, -8.57, 14.14], [-2.5, -4.17, 14.96], [-0.83, -1.47, 15.03], [-10.83, -6.12, 15.24], [-2.5, -0.46, 15.35], [-2.5, -7.13, 15.56], [-10.83, -9.83, 15.63], [-10.83, -2.92, 16.45], [-2.5, -8.4, 17.03], [-2.5, -1.49, 17.85], [-10.83, -4.19, 17.93], [-10.83, -10.86, 18.13], [-2.5, -5.2, 18.25], [-12.5, -9.84, 18.45], [-10.83, -7.15, 18.53], [-0.83, -2.74, 19.35], [-12.5, -8.57, 19.93], [-2.5, -4.17, 20.75], [-0.83, -1.47, 20.82], [-10.83, -6.12, 21.03], [-2.5, -0.46, 21.14], [-2.51, -7.13, 21.34], [-10.83, -9.84, 21.38], [-0.86, -2.86, 22.21], [-12.46, -8.46, 22.79], [-2.53, -1.53, 23.75], [-10.86, -4.14, 23.63], [-10.81, -10.9, 24.17], [-2.51, -5.26, 23.8], [-12.43, -9.79, 24.27], [-10.8, -7.06, 24.13], [-0.93, -2.83, 25.14], [-12.5, -8.51, 25.74], [-2.52, -4.57, 26.18], [-10.56, -6.17, 26.55], [-10.96, -8.33, 26.87], [-5.67, -1.11, 47.24], [-2.62, -2.06, 46.31], [-3.73, -0.17, 44.75], [-4.56, -3.0, 44.74], [-5.67, -1.12, 43.21], [-2.6, -2.06, 42.19], [-5.66, -1.12, 40.28], [-2.61, -2.06, 39.22], [-3.72, -0.18, 37.68], [-4.55, -3.0, 37.67], [-5.66, -1.12, 36.13], [-2.6, -2.06, 35.07], [-5.66, -1.12, 33.16], [-2.65, -1.97, 32.18], [-3.74, -0.17, 30.52], [-4.58, -2.96, 30.58], [-5.6, -1.15, 28.89], [-2.53, -1.78, 27.85], [-9.56, -3.0, 47.24], [-6.5, -3.94, 46.31], [-7.62, -2.06, 44.75], [-8.45, -4.89, 44.74], [-9.56, -3.0, 43.21], [-6.49, -3.95, 42.19], [-9.55, -3.01, 40.28], [-6.49, -3.95, 39.22], [-7.6, -2.06, 37.68], [-8.44, -4.89, 37.67], [-9.55, -3.01, 36.13], [-6.49, -3.95, 35.07], [-9.55, -3.01, 33.16], [-6.53, -3.93, 32.09], [-7.61, -2.05, 30.41], [-8.43, -4.84, 30.57], [-9.66, -3.02, 29.11], [-7.35, -0.64, 26.49], [-3.45, -4.89, 47.24], [-10.39, -5.83, 46.31], [-1.51, -3.95, 44.75], [-2.34, -6.77, 44.74], [-3.45, -4.89, 43.21], [-10.38, -5.83, 42.19], [-3.44, -4.89, 40.28], [-10.38, -5.84, 39.22], [-1.49, -3.95, 37.68], [-2.33, -6.78, 37.67], [-3.44, -4.89, 36.13], [-10.38, -5.83, 35.07], [-3.44, -4.89, 33.16], [-10.34, -5.85, 32.17], [-1.54, -3.86, 30.78], [-2.4, -6.76, 30.78], [-3.39, -4.85, 29.25], [-10.64, -5.77, 28.68], [-7.33, -6.77, 47.24], [-4.28, -7.72, 46.31], [-5.39, -5.83, 44.75], [-6.23, -8.66, 44.74], [-7.34, -6.78, 43.21], [-4.27, -7.72, 42.19], [-7.33, -6.78, 40.28], [-4.27, -7.72, 39.22], [-5.38, -5.83, 37.68], [-6.22, -8.66, 37.67], [-7.33, -6.78, 36.13], [-4.27, -7.72, 35.07], [-7.33, -6.78, 33.16], [-4.37, -7.74, 32.15], [-5.41, -5.81, 30.58], [-6.24, -8.71, 30.54], [-7.38, -6.84, 29.05], [-3.51, -7.44, 27.72], [-11.22, -8.66, 47.24], [-8.17, -9.6, 46.31], [-9.28, -7.72, 44.75], [-10.11, -10.55, 44.74], [-11.23, -8.66, 43.21], [-8.16, -9.61, 42.19], [-11.22, -8.66, 40.28], [-8.16, -9.61, 39.22], [-9.27, -7.72, 37.68], [-10.1, -10.55, 37.67], [-11.22, -8.67, 36.13], [-8.16, -9.61, 35.07], [-11.22, -8.66, 33.16], [-8.16, -9.67, 32.12], [-9.24, -7.78, 30.69], [-10.06, -10.61, 30.45], [-11.22, -8.62, 29.22], [-7.51, -9.67, 27.15], [-5.11, -10.54, 47.24], [-8.73, -0.17, 46.31], [-3.17, -9.61, 44.75], [-0.67, -1.12, 44.74], [-5.12, -10.55, 43.21], [-8.72, -0.18, 42.19], [-5.11, -10.55, 40.28], [-8.72, -0.18, 39.22], [-3.16, -9.61, 37.68], [-0.66, -1.12, 37.67], [-5.1, -10.55, 36.13], [-8.72, -0.18, 35.07], [-5.11, -10.55, 33.16], [-8.67, -0.17, 32.07], [-3.2, -9.63, 30.57], [-0.66, -1.08, 30.57], [-5.12, -10.54, 29.05], [-4.19, -9.98, 26.43]], "relaxed_positions_A": [[-7.5, -4.35, 6.61], [-9.16, -5.39, 6.52], [-7.5, -7.26, 7.18], [-7.5, -3.03, 7.89], [-9.16, -8.53, 8.29], [-9.17, -4.17, 9.31], [-7.5, -1.53, 9.08], [-7.5, -6.16, 9.45], [-9.16, -0.52, 9.51], [-9.16, -7.19, 9.79], [-7.5, -9.89, 9.76], [-7.5, -2.89, 10.7], [-9.17, -8.43, 11.24], [-9.17, -1.48, 12.02], [-7.5, -4.19, 12.14], [-7.5, -10.86, 12.34], [-9.17, -5.2, 12.46], [-9.17, -9.84, 12.66], [-7.5, -7.15, 12.73], [-7.5, -2.74, 13.56], [-9.17, -8.57, 14.14], [-9.17, -4.17, 14.96], [-7.5, -1.47, 15.03], [-7.5, -6.12, 15.24], [-9.17, -0.46, 15.35], [-9.17, -7.13, 15.56], [-7.5, -9.83, 15.63], [-7.5, -2.92, 16.45], [-9.17, -8.4, 17.03], [-9.17, -1.49, 17.85], [-7.5, -4.19, 17.93], [-7.5, -10.86, 18.13], [-9.17, -5.2, 18.25], [-9.17, -9.84, 18.45], [-7.5, -7.15, 18.53], [-7.5, -2.74, 19.35], [-9.17, -8.57, 19.93], [-9.17, -4.17, 20.75], [-7.5, -1.47, 20.82], [-7.5, -6.12, 21.03], [-9.17, -0.46, 21.14], [-9.17, -7.14, 21.31], [-7.5, -9.86, 21.41], [-7.51, -2.84, 22.25], [-9.18, -8.44, 22.82], [-9.2, -1.5, 23.62], [-7.43, -4.1, 23.73], [-7.53, -10.86, 23.98], [-9.17, -5.12, 23.74], [-9.15, -9.79, 24.34], [-7.47, -7.0, 24.01], [-7.45, -2.65, 25.19], [-9.23, -8.58, 25.88], [-9.18, -4.0, 26.22], [-7.46, -5.71, 26.09], [-8.75, -6.92, 26.91], [-4.16, -4.35, 6.61], [-5.83, -5.39, 6.52], [-4.16, -7.26, 7.18], [-4.17, -3.03, 7.89], [-5.83, -8.53, 8.29], [-5.83, -4.17, 9.31], [-4.16, -1.53, 9.08], [-4.17, -6.16, 9.45], [-5.83, -0.52, 9.51], [-5.83, -7.19, 9.79], [-4.17, -9.89, 9.76], [-4.17, -2.89, 10.7], [-5.83, -8.43, 11.24], [-5.83, -1.48, 12.02], [-4.17, -4.19, 12.14], [-4.17, -10.86, 12.34], [-5.83, -5.2, 12.46], [-5.83, -9.84, 12.66], [-4.17, -7.15, 12.73], [-4.17, -2.74, 13.56], [-5.83, -8.57, 14.14], [-5.83, -4.17, 14.96], [-4.17, -1.47, 15.03], [-4.17, -6.12, 15.24], [-5.83, -0.46, 15.35], [-5.83, -7.13, 15.56], [-4.17, -9.83, 15.63], [-4.17, -2.92, 16.45], [-5.83, -8.4, 17.03], [-5.83, -1.49, 17.85], [-4.17, -4.19, 17.93], [-4.17, -10.86, 18.13], [-5.83, -5.2, 18.25], [-5.83, -9.84, 18.45], [-4.17, -7.15, 18.53], [-4.17, -2.74, 19.35], [-5.83, -8.57, 19.93], [-5.83, -4.17, 20.75], [-4.17, -1.47, 20.82], [-4.17, -6.12, 21.03], [-5.83, -0.46, 21.14], [-5.82, -7.11, 21.33], [-4.17, -9.84, 21.42], [-4.14, -2.87, 22.24], [-5.83, -8.45, 22.77], [-5.79, -1.51, 23.63], [-4.21, -4.19, 23.68], [-4.17, -10.8, 24.11], [-5.84, -5.21, 23.51], [-5.92, -9.78, 24.25], [-4.19, -7.15, 24.25], [-4.13, -2.89, 25.2], [-5.94, -8.53, 25.74], [-5.78, -3.86, 26.66], [-4.47, -5.94, 26.36], [-6.05, -6.9, 26.83], [-10.83, -4.35, 6.61], [-2.5, -5.39, 6.52], [-10.83, -7.26, 7.18], [-10.84, -3.03, 7.89], [-12.5, -8.53, 8.29], [-2.5, -4.17, 9.31], [-0.83, -1.53, 9.08], [-10.83, -6.16, 9.45], [-2.5, -0.52, 9.51], [-2.5, -7.19, 9.79], [-10.83, -9.89, 9.76], [-10.83, -2.89, 10.7], [-2.5, -8.43, 11.24], [-2.5, -1.48, 12.02], [-10.83, -4.19, 12.14], [-10.83, -10.86, 12.34], [-2.5, -5.2, 12.46], [-12.5, -9.84, 12.66], [-10.83, -7.15, 12.73], [-0.83, -2.74, 13.56], [-12.5, -8.57, 14.14], [-2.5, -4.17, 14.96], [-0.83, -1.47, 15.03], [-10.83, -6.12, 15.24], [-2.5, -0.46, 15.35], [-2.5, -7.13, 15.56], [-10.83, -9.83, 15.63], [-10.83, -2.92, 16.45], [-2.5, -8.4, 17.03], [-2.5, -1.49, 17.85], [-10.83, -4.19, 17.93], [-10.83, -10.86, 18.13], [-2.5, -5.2, 18.25], [-12.5, -9.84, 18.45], [-10.83, -7.15, 18.53], [-0.83, -2.74, 19.35], [-12.5, -8.57, 19.93], [-2.5, -4.17, 20.75], [-0.83, -1.47, 20.82], [-10.83, -6.12, 21.03], [-2.5, -0.46, 21.14], [-2.51, -7.13, 21.34], [-10.83, -9.84, 21.39], [-0.85, -2.86, 22.21], [-12.46, -8.45, 22.79], [-2.52, -1.53, 23.75], [-10.87, -4.14, 23.62], [-10.81, -10.91, 24.16], [-2.5, -5.27, 23.8], [-12.43, -9.79, 24.27], [-10.8, -7.06, 24.12], [-0.93, -2.84, 25.13], [-12.5, -8.51, 25.73], [-2.52, -4.57, 26.17], [-10.56, -6.18, 26.55], [-10.96, -8.31, 26.86], [-5.68, -1.1, 47.31], [-2.62, -2.05, 46.38], [-3.74, -0.17, 44.82], [-4.57, -2.99, 44.81], [-5.68, -1.11, 43.28], [-2.61, -2.05, 42.26], [-5.67, -1.11, 40.35], [-2.61, -2.05, 39.29], [-3.72, -0.17, 37.75], [-4.56, -3.0, 37.74], [-5.67, -1.11, 36.19], [-2.61, -2.05, 35.14], [-5.67, -1.11, 33.23], [-2.66, -1.97, 32.21], [-3.74, -0.17, 30.54], [-4.58, -2.96, 30.59], [-5.6, -1.14, 28.89], [-2.56, -1.77, 27.85], [-9.57, -2.99, 47.31], [-6.51, -3.94, 46.38], [-7.62, -2.05, 44.82], [-8.46, -4.88, 44.81], [-9.57, -2.99, 43.28], [-6.5, -3.94, 42.26], [-9.56, -3.0, 40.35], [-6.5, -3.94, 39.29], [-7.61, -2.05, 37.75], [-8.45, -4.88, 37.74], [-9.56, -3.0, 36.19], [-6.5, -3.94, 35.14], [-9.56, -3.0, 33.23], [-6.53, -3.93, 32.11], [-7.61, -2.05, 30.43], [-8.43, -4.84, 30.58], [-9.67, -3.01, 29.11], [-7.37, -0.63, 26.5], [-3.46, -4.88, 47.31], [-10.4, -5.82, 46.38], [-1.51, -3.94, 44.82], [-2.35, -6.77, 44.81], [-3.46, -4.88, 43.28], [-10.39, -5.83, 42.26], [-3.45, -4.88, 40.35], [-10.39, -5.83, 39.29], [-1.5, -3.94, 37.75], [-2.34, -6.77, 37.74], [-3.45, -4.88, 36.19], [-10.39, -5.83, 35.14], [-3.45, -4.88, 33.23], [-10.34, -5.85, 32.18], [-1.54, -3.86, 30.8], [-2.4, -6.75, 30.79], [-3.39, -4.84, 29.25], [-10.64, -5.77, 28.69], [-7.34, -6.76, 47.31], [-4.29, -7.71, 46.38], [-5.4, -5.82, 44.82], [-6.24, -8.65, 44.81], [-7.35, -6.77, 43.28], [-4.28, -7.71, 42.26], [-7.34, -6.77, 40.35], [-4.28, -7.71, 39.29], [-5.39, -5.83, 37.75], [-6.22, -8.66, 37.74], [-7.34, -6.77, 36.19], [-4.28, -7.71, 35.14], [-7.34, -6.77, 33.23], [-4.37, -7.74, 32.17], [-5.4, -5.81, 30.58], [-6.24, -8.71, 30.55], [-7.38, -6.84, 29.05], [-3.5, -7.44, 27.72], [-11.23, -8.65, 47.31], [-8.18, -9.6, 46.38], [-9.29, -7.71, 44.82], [-10.12, -10.54, 44.81], [-11.24, -8.65, 43.28], [-8.17, -9.6, 42.26], [-11.22, -8.66, 40.35], [-8.17, -9.6, 39.29], [-9.28, -7.71, 37.75], [-10.11, -10.54, 37.74], [-11.22, -8.66, 36.19], [-8.17, -9.6, 35.14], [-11.22, -8.66, 33.23], [-8.17, -9.66, 32.15], [-9.24, -7.78, 30.71], [-10.06, -10.61, 30.47], [-11.22, -8.62, 29.22], [-7.5, -9.67, 27.15], [-5.12, -10.54, 47.31], [-8.74, -0.16, 46.38], [-3.18, -9.6, 44.82], [-0.68, -1.11, 44.81], [-5.12, -10.54, 43.28], [-8.72, -0.17, 42.26], [-5.11, -10.54, 40.35], [-8.72, -0.17, 39.29], [-3.17, -9.6, 37.75], [-0.67, -1.11, 37.74], [-5.11, -10.54, 36.19], [-8.72, -0.17, 35.14], [-5.11, -10.54, 33.23], [-8.67, -0.17, 32.1], [-3.2, -9.63, 30.58], [-0.66, -1.08, 30.59], [-5.12, -10.54, 29.05], [-4.19, -9.98, 26.43]], "largest_force_eV_per_A": 0.04}, "notes_on_the_results": {"warnings": ["SrZnO₂'s bare levels, and so the dipole, are those of its partly filled plane, and may be far from a real surface's. So may the line-up, where the crystals hardly bond.", "The joined cell has rearranged, moving an atom of Zn in SrZnO₂ by 2.0 Å and an atom of Na in NaMgAs by 3.7 Å, and another search could end elsewhere.", "The crystals have begun to react or mix, and the values include that. These atoms have lost at least half of their shortest bonds to their own crystal, and are bonded to the other: 1 O of SrZnO₂ (from Zn to Na) and 2 Na of NaMgAs (from Mg to O)."]}, "run_times": ["structure search with the learned potential PET-MAD and D3 (276 atoms): 972 s on 16 vCPUs (AMD EPYC).", "r²SCAN+rVV10 potentials and edges of a bulk crystal in our DFT code, 2 runs (6 to 16 atoms): 4 to 10 s each on 16 vCPUs (AMD EPYC, Intel Xeon).", "HSE06 band edges of a bulk crystal in our DFT code, 2 runs (6 to 16 atoms): 8 to 12 s each on 16 vCPUs (AMD EPYC).", "r²SCAN+rVV10 relaxation of a slab in our DFT code, 5 runs (108 to 276 atoms): 108 to 1,062 s each on 16 vCPUs (Intel Xeon).", "r²SCAN+rVV10 single point of a slab in our DFT code, 5 runs (108 to 276 atoms): 53 to 651 s each on 16 vCPUs (Intel Xeon)."]}